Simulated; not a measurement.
{"formula": "Ca2IrC2", "space_group": "P-3m1", "property": "plasma frequency and Fermi velocity", "method": {"name": "r²SCAN", "program": "The DFT code and BoltzTraP2 26.3.1", "known_error": "In our tests on 28 metals, its plasma frequencies missed the measured ones by 13% in the median and were mostly too high, most of all in the magnets Fe and FeSn, at 1.7 and 2.6 times the measured."}, "notes": ["BoltzTraP2 interpolated the bands from 238 irreducible k-points. The sums over the Fermi surface are at 300 K, without spin–orbit coupling. The plasma frequency is Drude's, unscreened. All electrons are taken to have one mean free path λ, which isn't calculated. Correlations that make electrons heavier are left out."], "structure": {"cell": {"a": 4.49, "c": 5.282}, "sites": [["Ca", "2d", "1/3", "2/3", 0.2484], ["Ir", "1a", 0, 0, 0], ["C", "2c", 0, 0, 0.3759]], "relaxed_in": "r²SCAN", "starting_structure": "a guess, made by putting other elements into another crystal's structure, and relaxing or resizing it with learned potentials"}, "values": {"plasma_frequency_eV": 3.69, "rms_fermi_velocity_1e5_m_per_s": 4.67, "resistivity_times_mean_free_path_1e-16_ohm_m2": 19.4, "lowest_plasma_frequency_eV": 2.29, "highest_plasma_frequency_eV": 5.52, "resistivity_times_mean_free_path_along_best_axis_1e-16_ohm_m2": 10.1, "resistivity_times_mean_free_path_along_worst_axis_1e-16_ohm_m2": 35.8}, "ground_state": {"method": "r²SCAN", "program": "dft", "energy_above_hull_meV_per_atom": 0, "magnetic_order": "none"}, "notes_on_the_results": {"notes": ["The plasma frequency is 2.29 eV in the ab plane and 5.52 along c, with a root mean square of 3.69. On their own k-mesh, these sums have 0.44 states per eV and atom at the Fermi level.", "The resistivity times λ is 35.8 × 10⁻¹⁶ Ω m² in the ab plane and 10.1 along c, with a harmonic mean of 19.4.", "The remaining notes are on the crystal's structure and ground state.", "The crystal's relaxation began in space group C2/c with 10 atoms in the primitive cell, and ended within 0.03 Å of the higher symmetry of space group P-3m1."]}, "run_times": {"this_property": ["r²SCAN single point with band energies, 3 runs (5 atoms, 486 k-points): from 10 s (bands at 238 k-points) to 12 s (bands at 320 k-points) on 4 vCPUs (AMD EPYC), summing to 33 s.", "BoltzTraP2, band interpolation and Boltzmann transport, 2 runs (5 atoms, 2 bands): 3 s (101 irreducible k-points) and 3 s (238 irreducible k-points) on 4 vCPUs (Intel Xeon).", "Together these used 2.6 vCPU-minutes."]}}